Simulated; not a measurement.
{"formula": "Nb3O7F", "space_group": "Cm", "property": "elastic stiffness", "method": {"name": "r²SCAN, from the stresses under strains of about 1% with the atoms relaxed, at 0 K", "program": "dft", "known_error": "In our tests of r²SCAN on semiconductors and insulators without moments, the bulk modulus was typically 6% from the measured one (167 crystals), and the shear modulus 4%, mostly too high (57)."}, "notes": ["The constants are the independent ones, in Voigt's notation, with x along a and y in the plane of a and b.", "The first three moduli are a polycrystal's, as Hill's means of Reuss's and Voigt's bounds, and they give the sound speeds and the Debye temperature. The hydrostatic bulk modulus is a single crystal's, in the limit of zero pressure. The minimum conductivity is Cahill's estimate of what vibrations alone would carry in the same solid fully disordered, at high temperature, and isn't the crystal's.", "An elastically stable crystal can still have unstable vibrations.", "The remaining notes are on the crystal's structure and ground state.", "The gap in r²SCAN is typically 20 to 30% too narrow, by our tests."], "structure": {"cell": {"a": 10.667, "b": 6.418, "c": 3.943, "beta": 90.16}, "sites": [["Nb", "2a", 0, 0, 0], ["Nb", "2a", 0.3019, 0, 0.1137], ["Nb", "2a", 0.6045, 0, 0.0911], ["O", "2a", 0.302, 0, 0.5639], ["O", "2a", 0.6134, 0, 0.5434], ["O", "2a", 0.9913, 0, 0.5493], ["O", "4b", 0.1569, 0.192, 0.0439], ["O", "4b", 0.4475, 0.1922, 0.0556], ["F", "2a", 0.8024, 0, 0.0476]], "relaxed_in": "r²SCAN", "starting_structure": "a guess, made by putting other elements into another crystal's structure, and relaxing or resizing it with learned potentials"}, "values": {"bulk_modulus_GPa": 178, "shear_modulus_GPa": 89.6, "young_modulus_GPa": 230, "poisson_ratio": 0.28, "elastically_stable": true, "elastic_constants_GPa": {"C11": 399, "C12": 159, "C13": 67.9, "C22": 383, "C23": 74.2, "C33": 274, "C44": 58.7, "C55": 59.0, "C66": 108, "C15": -1.9, "C25": 2.5, "C35": -1.0, "C46": -0.8}, "density_g_per_cm3": 5.04, "hydrostatic_bulk_modulus_GPa": 173, "bulk_modulus_bounds_GPa": [173, 184], "shear_modulus_bounds_GPa": [83.7, 95.5], "universal_anisotropy_index": 0.77, "bulk_over_shear_modulus": 1.99, "young_moduli_along_x_y_z_GPa": [328, 311, 255], "linear_compressibilities_along_x_y_z_per_TPa": [1.43, 1.45, 2.9], "longitudinal_sound_speed_km_per_s": 7.69, "transverse_sound_speed_km_per_s": 4.22, "mean_sound_speed_km_per_s": 4.7, "debye_temperature_K": 607, "minimum_lattice_thermal_conductivity_W_per_m_K": 1.7}, "measured": ["Measured on Nb3O7F (orthorhombic, Cmmm): density 4.37 g/cm³ (calculated from X-ray cell)."], "ground_state": {"method": "r²SCAN", "program": "dft", "energy_above_hull_meV_per_atom": 1, "magnetic_order": "none"}, "run_times": {"this_property": ["r²SCAN relaxation in a fixed cell for the elastic constants, 9 runs (11 atoms, 144 k-points): from 9 s (3 steps) to 18 s (4 steps) on 16 vCPUs (AMD EPYC), summing to 2.2 min."]}}